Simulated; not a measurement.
{"film": "amorphous In–Hf oxide (In:Hf = 5:1)", "defect": "an oxygen vacancy", "series": "Oxygen vacancies in amorphous In–Hf oxide (In:Hf = 5:1), from site to site", "method": "Plane-wave PAW DFT in our DFT code, at the one k-point (¼, ¼, ¼) and at the film's own fixed lattice. r²SCAN found the structures, with the middle of a smooth cutoff at 330 eV in the searches and then at 540 eV. HSE06, DD-PBE0 and HISS are single points at those structures, at 510 eV. DD-PBE0 has 1/ε∞ = 0.243 of exact exchange, by the film's calculated ε∞, and HISS is a double range-separated hybrid. An even number of electrons was relaxed without spin, and then tested for a lower magnetic state in r²SCAN, but in the hybrids only at saddles with a narrow gap. \"HSE06, relaxed\" is no single point, but has each structure converged again in HSE06. At each charge DFT relaxed starting structures about the site, and for a full shell that stayed there a learned potential proposed more. The lowest form at the site was taken, which needn't be the lowest in the cell. Where hops were searched, it then settled, step by step, into any lower minimum that it reaches with its electrons kept, either over less than 0.2 eV or, if that minimum is no hop away, by a way no higher than its lowest hop. Values are for the settled form unless they say otherwise. A vacancy lies at that O site of the perfect film which is left over when all O are matched to those by the least movement, so it can move while trapped electrons stay on some of the same metals. An ionised one often settles at another site, and its main level then includes that move. Annealing, which wasn't done, would let an ionised one find lower sites and the glass close up further about it, and so raise its levels. Where no other start held two electrons, some moved metals or an O by 1 to 3 Å to make room for them, and how fast such a form arises is unknown. A hop moves an O or H by over 1.5 Å to another site, or changes what an H is bonded to. It keeps any trapped electrons at every minimum and saddle on its way, and in r²SCAN has a barrier back of at least 0.15 eV. Its barrier is r²SCAN's highest saddle over the start, with no zero-point energy or correction for images. Where it has several, those within 0.1 eV of that one were tested too, and some lower ones, as where its prefactor is large. Its rate adds the waiting time over any of them that lengthens the wait by a quarter or more in some method. An untested one may still be the slowest. A rate is along that one way, and counts no time in any minimum but the start. A hop's end may fall further. A single hop may be undone, so these aren't the activation energies of diffusion. Climbing-image nudged elastic bands (NEBs) ran towards the likeliest neighbouring minima. A saddle was sought at each hump, and any that converged was relaxed down both sides, until saddles, or NEBs with no hump, joined the two ends, or a few rounds had run. The lowest hops found are given, with each sort of end in turn. Rates are from harmonic transition-state theory with quantum modes and no thermal expansion, times Skodje and Truhlar's tunnelling factor for a parabolic barrier. A prefactor is one saddle's rate divided by exp(−barrier/kT), so it includes the zero-point energy, which the barrier leaves out. Every method's rate has r²SCAN's prefactor, in which any other mode within 15 cm⁻¹ of zero counts as 15. The modes are the whole cell's, at the lower cutoff. Structures and charges are r²SCAN's. A metal counts as bonded to O and to H within 2.65 and 2.45 Å for In and 2.75 and 2.45 Å for Hf. A bond to O is broken or made if it passes that by 0.15 Å on both sides. Coordinates are in Å from the O, the vacant site, the H or the middle of two H.", "film's_making": "The film is modelled by 6 cubic and periodic cells of 155 atoms, with no surface and no hydrogen of their own. They're fully oxidised (In at +3, Hf at +4), so no cation dopes them, and they have no carriers. A learned potential cooled each from a melt, at 30 K/ps from 1,900 to 700 K, at no pressure. Its cations began mixed at random, and cells so small can't show whether they would separate. 5 more of this film's cells were dropped for beginning to crystallise. r²SCAN relaxed the cells to zero pressure, though a cube keeps a shear stress, mostly of 1 to 2 GPa, and aged them: it put a vacancy (neutral, and +2) or a proton at each O, or a hydride beside each metal atom, relaxed, undid that and relaxed again, and kept forms that were over 0.04 eV lower with no O–O or metal–metal bond. A wider search can still find lower ones. A sputtered or ALD film isn't made so, and its structure may differ.", "known_errors": "A random sample of defects was repeated, across some tens of amorphous oxides of In or Sn with various other cations. At the same structures, 55 r²SCAN barriers differed in VASP by 0.04 eV (root mean square; 5% of their mean). Against the RPA at the same structures, 227 barriers differed by 14% of their mean in r²SCAN, 8% in HSE06, 7% in DD-PBE0 and 18% in HISS (root mean squares). On average r²SCAN's were 7% lower, and HISS's 7% higher. The following tests are of the same methods in amorphous In–Ga–Zn oxides, and not in this film. At 34 sites r²SCAN's search was repeated with twice the effort and another seed. Of their 50 lowest barriers, 37 stayed within 0.05 eV. The rest moved by a median of 24%, and three several-fold, mostly as the defect began in another form. At the full cutoff and with opposite finite differences, 12 hops' r²SCAN prefactors moved by 0.08 of a decade (root mean square; 20%), but the harmonic approximation itself wasn't tested. Converged again in cells eight times as large, in r²SCAN at the lower cutoff, 61 barriers moved by 0.10 eV (root mean square; 12% of their mean), and most where the defect rearranges the film widely. Nine more had saddles whose filled level lay over r²SCAN's conduction edge or within 0.3 eV of it, and at least four of those ionised. Even with their electrons kept at the defect, the nine fell by 25% on average (17% in HSE06 at those structures), and two by over 75%. ", "lab_check": "Nothing that this method gives for defects in this film has been checked against measurements. Against six measured amorphous oxides with Sn or Mg, HSE06's gaps were on average 31% too narrow, and HISS's and DD-PBE0's 12 and 15% off (root mean squares). What follows is of the same method in oxides of In, Ga and Zn alone. We found no measured barrier or rate that is known to be this defect's, so these values are unchecked. Models of films' anneals and transistors' drift that were built on like calculations have missed their tests against measurements.", "cell": {"atoms": "In50 Hf10 O95", "side_Å": 12.59, "film's_density_g/cm³": 7.47}, "site": "cell 5, site 134 (In4), an O that was chosen at random, apart from its cell's others", "charges": [{"charge": "+2", "start": {"vacant_O_site_in_the_perfect_film,_which_isn't_the_chosen_one": {"its_metals_(and_how_many_O_each_has)": "Hf at 2.08 Å (6 O), In at 2.20 Å (6 O), In at 2.22 Å (6 O), In at 2.30 Å (6 O)", "Bader_charge_e": -1.31, "electron's_potential_energy_over_the_mean_at_O_eV": 0.04}}, "search": "21 relaxations at neighbouring places, 33 NEBs and 31 saddles", "hops": [{"hop": "the vacancy moves", "saddles_on_the_way": 1, "film's_change": {"furthest_move": "O by 2.01 Å", "move_over_0.5_Å": "3 O", "bonds_broken": "2 In–O", "bonds_made": "2 In–O and 1 Hf–O"}, "saddle": {"its_unstable_mode_moves_most": "O", "moving_O's_metals": "In at 2.05 Å (5 O), In at 2.13 Å (6 O), In at 2.19 Å (6 O)", "atoms_within_3.5_Å_of_the_moving_O_xyz": "O 0.00 0.00 0.00; In 1.92 0.65 0.28; In -0.89 1.77 -0.76; In -0.42 -1.76 1.23; O -0.53 -2.51 -0.74; O 2.02 -1.05 1.57; O 1.19 2.23 -1.32; O -2.80 1.21 -0.10; Hf 0.62 -1.89 -2.35; O -0.53 2.88 1.17; O -2.52 -1.33 1.64; O -1.58 1.14 -2.82; In -2.79 0.75 1.86"}, "end": {"metals_about_the_emptied_site": "In4"}, "end_over_the_start_eV": {"r²SCAN": 0.04, "HSE06": -0.02, "DD-PBE0": -0.02, "HISS": -0.1, "HSE06, relaxed": -0.02}, "barrier_eV": {"r²SCAN": 0.29, "HSE06": 0.25, "DD-PBE0": 0.25, "HISS": 0.22, "HSE06, relaxed": 0.24}, "barrier's_range_across_methods": {"eV": 0.07, "percent_of_their_mean": 27}, "notes": ["It has no rates, as the start or the saddle has another imaginary mode, or the saddle none."]}, {"hop": "the vacancy moves", "saddles_on_the_way": 1, "film's_change": {"furthest_move": "O by 2.57 Å", "move_over_0.5_Å": "6 O and 2 In", "bonds_broken": "6 In–O", "bonds_made": "5 In–O and 1 Hf–O"}, "saddle": {"its_unstable_mode_moves_most": "O", "moving_O's_metals": "In at 2.01 Å (4 O), In at 2.07 Å (6 O), In at 2.50 Å (6 O)", "atoms_within_3.5_Å_of_the_moving_O_xyz": "O 0.00 0.00 0.00; In 0.59 -0.19 1.92; In 1.36 0.20 -1.54; In -1.87 1.61 -0.42; O -2.49 -0.50 -0.26; In -1.45 -2.33 0.32; O -1.36 -0.88 2.24; O -0.19 -0.82 -2.67; O 2.86 0.64 0.03; O 0.79 2.12 -2.08; O 0.78 2.94 1.16; O 1.92 -1.74 2.31; O 0.25 -3.45 -0.51; In -2.43 -0.91 -2.35", "imaginary_wavenumber_cm⁻¹": 137}, "end": {"metals_about_the_emptied_site": "In3"}, "end_over_the_start_eV": {"r²SCAN": -0.73, "HSE06": -0.75, "DD-PBE0": -0.76, "HISS": -0.81, "HSE06, relaxed": -0.74}, "barrier_eV": {"r²SCAN": 0.61, "HSE06": 0.52, "DD-PBE0": 0.52, "HISS": 0.46, "HSE06, relaxed": 0.53}, "barrier's_range_across_methods": {"eV": 0.15, "percent_of_their_mean": 29}, "zero-point_change_eV": 0.01, "rates": {"100 °C": {"prefactor_THz": 5.2, "log10_of_the_rate_per_second": {"r²SCAN": 4.4, "HSE06": 5.7, "DD-PBE0": 5.6, "HISS": 6.5, "HSE06, relaxed": 5.6}, "range_in_decades": 2.1}, "250 °C": {"prefactor_THz": 5.8, "log10_of_the_rate_per_second": {"r²SCAN": 6.8, "HSE06": 7.8, "DD-PBE0": 7.7, "HISS": 8.3, "HSE06, relaxed": 7.7}, "range_in_decades": 1.5}, "400 °C": {"prefactor_THz": 6.1, "log10_of_the_rate_per_second": {"r²SCAN": 8.2, "HSE06": 8.9, "DD-PBE0": 8.9, "HISS": 9.3, "HSE06, relaxed": 8.8}, "range_in_decades": 1.2}}}, {"hop": "the vacancy moves", "saddles_on_the_way": 4, "at_the_highest": "a rearrangement on the way", "film's_change": {"furthest_move": "O by 2.64 Å", "move_over_0.5_Å": "15 O and 8 In", "bonds_broken": "16 In–O and 1 Hf–O", "bonds_made": "16 In–O and 1 Hf–O"}, "saddle": {"its_unstable_mode_moves_most": "O", "moving_O's_metals": "In at 2.10 Å (5 O), In at 2.11 Å (6 O), In at 2.14 Å (5 O)", "atoms_within_3.5_Å_of_the_moving_O_xyz": "O 0.00 0.00 0.00; In 0.94 -0.27 1.86; In -1.85 0.66 0.78; In 0.65 0.56 -1.96; O -1.29 -0.67 2.42; O 0.99 -1.55 -2.22; O -2.65 0.05 -1.27; Hf -0.10 -2.77 -1.01; O 2.85 -0.23 0.88; O -0.51 2.33 -2.06; O 2.73 0.73 -1.76; O -1.35 -3.09 0.62; O 1.54 1.55 2.73", "imaginary_wavenumber_cm⁻¹": 54}, "end": {"metals_about_the_emptied_site": "In5"}, "end_over_the_start_eV": {"r²SCAN": 0.77, "HSE06": 0.57, "DD-PBE0": 0.59, "HISS": 0.43, "HSE06, relaxed": 0.58}, "barrier_eV": {"r²SCAN": 0.94, "HSE06": 0.89, "DD-PBE0": 0.89, "HISS": 0.92, "HSE06, relaxed": 0.9}, "barrier's_range_across_methods": {"eV": 0.06, "percent_of_their_mean": 6}, "zero-point_change_eV": 0.02, "other_saddles_that_slow_it": [{"over_r²SCAN's_highest_eV": {"r²SCAN": 0.0, "HSE06": 0.01, "DD-PBE0": 0.0, "HISS": 0.04}, "imaginary_wavenumber_cm⁻¹": 59, "zero-point_change_eV": 0.02, "prefactor_THz": {"100 °C": 1.9, "250 °C": 2.1, "400 °C": 2.1}}], "rates": {"100 °C": {"prefactor_THz": 0.32, "log10_of_the_rate_per_second": {"r²SCAN": -1.3, "HSE06": -0.5, "DD-PBE0": -0.6, "HISS": -1.2, "HSE06, relaxed": -0.7}, "range_in_decades": 0.8}, "250 °C": {"prefactor_THz": 0.33, "log10_of_the_rate_per_second": {"r²SCAN": 2.4, "HSE06": 2.9, "DD-PBE0": 2.9, "HISS": 2.5, "HSE06, relaxed": 2.8}, "range_in_decades": 0.6}, "400 °C": {"prefactor_THz": 0.33, "log10_of_the_rate_per_second": {"r²SCAN": 4.4, "HSE06": 4.8, "DD-PBE0": 4.8, "HISS": 4.5, "HSE06, relaxed": 4.7}, "range_in_decades": 0.4}}, "notes": ["Its rates count the other saddle given too, while the barrier and the prefactor beside them are those of r²SCAN's highest alone. A height over it is from single points at both saddles, as the search left them, with spin tested only at a narrow gap. Relaxed HSE06 takes HSE06's."]}]}, {"charge": "0", "start": {"vacant_O_site_in_the_perfect_film": {"its_metals_(and_how_many_O_each_has)": "In at 2.10 Å (6 O), In at 2.14 Å (6 O), In at 2.22 Å (6 O), In at 2.29 Å (6 O)", "Bader_charge_e": -1.28, "electron's_potential_energy_over_the_mean_at_O_eV": -0.45}, "trapped_electrons": {"of_the_highest_filled_level": "In with 5 O has 21% (and gains 0.70 e), In with 5 O has 11% (and gains 0.30 e)", "closest_of_those_metals": "In–In at 2.87 Å, against 3.16 in the perfect film"}}, "search": "14 relaxations at neighbouring places, 15 NEBs and 16 saddles", "ionising": "It can give electrons to the conduction band. In r²SCAN the lowest such way found has its top 0.52 eV over the start. That is only an upper bound, and has no rate, since the band lies well over its true edge at this k-point. That way is lower than any hop that was found at this charge, so in r²SCAN it would probably ionise first.", "hops": [{"hop": "the vacancy moves", "saddles_on_the_way": 1, "film's_change": {"furthest_move": "O by 2.59 Å", "move_over_0.5_Å": "4 O", "bonds_broken": "3 In–O", "bonds_made": "5 In–O and 1 Hf–O"}, "saddle": {"its_unstable_mode_moves_most": "O", "moving_O's_metals": "In at 2.07 Å (6 O), In at 2.07 Å (5 O), In at 2.17 Å (6 O)", "atoms_within_3.5_Å_of_the_moving_O_xyz": "O 0.00 0.00 0.00; In 1.88 -0.79 -0.33; In -1.67 1.12 -0.50; In -0.39 -0.40 2.10; O -1.52 1.47 1.61; O 1.16 -2.00 1.43; O 2.26 0.46 1.57; O -1.37 0.62 -2.55; O 1.64 -0.44 -2.57; In 2.07 2.28 0.49; In -1.90 -2.29 -1.55", "imaginary_wavenumber_cm⁻¹": 141}, "end": {"trapped_electrons": {"of_the_highest_filled_level": "In with 5 O has 27% (and gains 0.78 e), In with 5 O has 7% (and gains 0.19 e)", "closest_of_those_metals": "In–In at 3.34 Å, against 3.56 in the perfect film"}, "metals_about_the_emptied_site": "In4"}, "end_over_the_start_eV": {"r²SCAN": -0.01, "HSE06": 0.03, "DD-PBE0": 0.04, "HISS": 0.09, "HSE06, relaxed": 0.03}, "barrier_eV": {"r²SCAN": 1.22, "HSE06": 1.37, "DD-PBE0": 1.42, "HISS": 1.72, "HSE06, relaxed": 1.36}, "barrier's_range_across_methods": {"eV": 0.49, "percent_of_their_mean": 35}, "zero-point_change_eV": -0.03, "rates": {"100 °C": {"prefactor_THz": 13.0, "log10_of_the_rate_per_second": {"DD-PBE0": -6.1}}, "250 °C": {"prefactor_THz": 12.0, "log10_of_the_rate_per_second": {"DD-PBE0": -0.7}}, "400 °C": {"prefactor_THz": 11.0, "log10_of_the_rate_per_second": {"DD-PBE0": 2.4}}}, "notes": ["At the saddle, in r²SCAN, HSE06, HISS and relaxed HSE06, the highest filled level lies over the conduction edge or within 0.3 eV of it, so in a larger cell the band may take its electrons."]}], "notes": ["The search went on past any minimum in which its electrons stayed on the same two metals, or in the same lone pair of a Sn, Sb or Ge, and counted that as its own site."]}], "note_on_the_runs": "A run of rough relaxations has up to four, with the time of all and the steps of the longest.", "run_times": ["rough r²SCAN relaxations of a search, in our DFT code, 11 runs (154 atoms): 250 to 840 s each on 4 vCPUs (AMD EPYC, Intel Xeon).", "rough r²SCAN bands, with their saddles and descents, in our DFT code, 48 runs (154 atoms): 200 to 2,942 s each on 4 vCPUs (AMD EPYC, Intel Xeon).", "r²SCAN saddle search and single point, in our DFT code, 5 runs (154 atoms): 289 to 1,707 s each on 8 vCPUs (AMD EPYC, Intel Xeon).", "single points in HSE06, DD-PBE0, HISS, with the search for lower states, in our DFT code, 6 runs (154 atoms): 43 to 161 s each on one H100.", "HSE06 saddle search and single point, in our DFT code, 3 runs (154 atoms): 35 to 52 s each on one H100.", "r²SCAN relaxation and single point, in our DFT code, 4 runs (154 atoms): 244 to 287 s each on 8 vCPUs (AMD EPYC).", "single points in HSE06, DD-PBE0, HISS, with the search for lower states, in our DFT code, 2 runs (154 atoms): 815 to 1,127 s each on 16 vCPUs (AMD EPYC).", "HSE06 relaxation and single point, in our DFT code, 2 runs (154 atoms): 444 to 477 s each on 16 vCPUs (AMD EPYC).", "the whole cell's rough r²SCAN force constants, by finite differences, in our DFT code, 6 runs (154 atoms): 2,611 to 3,295 s each on 16 vCPUs (AMD EPYC).", "HSE06 saddle search and single point, in our DFT code (154 atoms): 953 s on 16 vCPUs (Intel Xeon).", "HSE06 relaxation and single point, in our DFT code, 2 runs (154 atoms): 24 to 27 s each on one H100.", "the whole cell's rough r²SCAN force constants, by finite differences, in our DFT code, 2 runs (154 atoms): 156 to 158 s each on one H100.", "single points in r²SCAN, HSE06, DD-PBE0, HISS, with the search for lower states, in our DFT code, 3 runs (154 atoms): 47 to 76 s each on one H100."]}